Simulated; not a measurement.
{"formula": "Sr3MgPdO6", "space_group": "R-3c", "property": "elastic stiffness", "method": {"name": "r²SCAN, from the stresses under strains of about 1% with the atoms relaxed, at 0 K", "program": "dft", "known_error": "In our tests of r²SCAN on semiconductors and insulators without moments, the bulk modulus was typically 6% from the measured one (167 crystals), and the shear modulus 4%, mostly too high (57)."}, "notes": ["The constants are the independent ones, in Voigt's notation, with x along a and y in the plane of a and b.", "The first three moduli are a polycrystal's, as Hill's means of Reuss's and Voigt's bounds, and they give the sound speeds and the Debye temperature. The hydrostatic bulk modulus is a single crystal's, in the limit of zero pressure. The minimum conductivity is Cahill's estimate of what vibrations alone would carry in the same solid fully disordered, at high temperature, and isn't the crystal's.", "An elastically stable crystal can still have unstable vibrations.", "The remaining notes are on the crystal's structure and ground state.", "In our tests on compounds of Rh, Ir, Pd, Pt or Au with oxygen or a halogen, the gap in r²SCAN was typically 30 to 50% narrower than HSE06's, which may itself be too wide."], "structure": {"cell": {"a": 9.635, "c": 11.014}, "sites": [["Sr", "18e", 0.3667, 0, 0.25], ["Mg", "6a", 0, 0, 0.25], ["Pd", "6b", 0, 0, 0], ["O", "36f", 0.0218, 0.1726, 0.3851]], "relaxed_in": "r²SCAN", "starting_structure": "a guess, made by putting other elements into another crystal's structure, and relaxing or resizing it with learned potentials"}, "values": {"bulk_modulus_GPa": 118, "shear_modulus_GPa": 68.5, "young_modulus_GPa": 172, "poisson_ratio": 0.26, "elastically_stable": true, "elastic_constants_GPa": {"C11": 210, "C12": 77.7, "C13": 58.9, "C33": 255, "C44": 61.2, "C14": 6.7}, "density_g_per_cm3": 5.51, "hydrostatic_bulk_modulus_GPa": 118, "bulk_modulus_bounds_GPa": [118, 118], "shear_modulus_bounds_GPa": [67.3, 69.7], "universal_anisotropy_index": 0.18, "bulk_over_shear_modulus": 1.73, "young_moduli_along_x_y_z_GPa": [175, 175, 231], "linear_compressibilities_along_x_y_z_per_TPa": [2.95, 2.95, 2.56], "longitudinal_sound_speed_km_per_s": 6.17, "transverse_sound_speed_km_per_s": 3.53, "mean_sound_speed_km_per_s": 3.92, "debye_temperature_K": 491, "minimum_lattice_thermal_conductivity_W_per_m_K": 1.3}, "ground_state": {"method": "r²SCAN", "program": "dft", "energy_above_hull_meV_per_atom": 0, "magnetic_order": "none"}, "run_times": {"this_property": ["r²SCAN relaxation in a fixed cell for the elastic constants, 5 runs (22 atoms, 80 k-points): from 8 s (1 step) to 24 s (4 steps) on 16 vCPUs (AMD EPYC), summing to 88 s."]}}